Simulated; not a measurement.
{"reaction": "MoH2Cp2 + SiF(OSiH3)3 → MoHCp2F + SiH(OSiH3)3", "site": "SiF(OSiH3)3 stands for a fluoride. The surface is silica.", "what": "Exchange. It breaks Mo–H and Si–F, and makes Mo–F and Si–H.", "abbreviations": {"Cp": "cyclopentadienyl, C5H5"}, "about": "In area-selective deposition, unwanted growth often starts at a few sites or flaws of the surface that should stay bare. This is one first reaction at such a site, of a precursor, a fragment of one, an inhibitor, a co-reactant or a by-product. The second reactant is a small molecule that stands for one site of a surface, and its other groups only cap the bonds that would go on into the solid. It's free in the gas, so it lacks the solid's stiffness, crowding and neighbouring sites, and a cap that bends round and binds can set a value or a trend. Each molecule is taken as a monomer, though some dimerise, as many of Al's do. The entropies and rates are those of two free molecules, so they don't give a chance of sticking to a surface. The reaction was listed by rule, so the same pair may react faster in another way, and its molecules may never have been made. A complex may be held by a cap, and needn't be the lowest. Formulas show which atoms were joined at the start, and no multiple bonds.", "method": {"program": "PySCF 2.15.1, in Gaussian basis sets with density fitting. Elements beyond Kr have scalar-relativistic core potentials, and lighter ones no relativity.", "search": "The learned potential OrbMol-v2 searched each molecule's shapes, conformers and spins. It sought the path from random guesses with the bonds half made, and by drawing the free molecules together, and followed each saddle down on both sides. Isomers of one complex are taken to interconvert freely.", "structures": "The lowest few forms of each molecule and the lowest path's saddles were relaxed in ωB97X-D3(BJ), in def2-TZVP with def2-SVP on C and H. So were that path's intermediates, and the reactants' complex and the deepest one where the potential binds them by over 34 kJ/mol, in one whole spin. That functional also gave the harmonic vibrations (by finite differences), the dipoles, the Mayer bond orders and the Hirshfeld charges, whose free atoms are spherical, spin-restricted Hartree–Fock ones.", "energies": "Single points on those structures in def2-TZVPD, with no counterpoise correction. ωB97M-V is the main method, and each molecule has the spin that is lowest in it. Open shells are unrestricted, and so is a singlet saddle, pair's complex or molecule with a partly filled d shell, where ωB97X-D3(BJ) finds that lower. Those states were tested for stability only in that functional, from which the others start. The d⁰ molecules of Cr, Ru and Os were tested too, unless a doubt says otherwise, but are taken as open shells only where all four functionals prefer that by 8 kJ/mol or more, since exact exchange favours it. Other singlet molecules are restricted and untested. r²SCAN has no exact exchange, and usually puts barriers too low. Spin–orbit coupling is left out, but for the levels of free O, OH and halogen atoms, which are from separate first-order PBE0 runs in our DFT code.", "thermal_terms": "Ideal gases at 1 bar, of rigid rotors with unscaled harmonic vibrations, each in one conformer. The entropy of modes under about 100 cm⁻¹ is damped by Grimme's formula. All the methods share these terms.", "rates": "Transition-state theory from the free reactants over each saddle, with Eckart's tunnelling. That is in series with their meeting, as hard spheres 5 Å across, and with the products' parting, by detailed balance with such a meeting (or for a single product, with its falling apart at kT/h). They're forward rates, in the limit of high pressure, with any complex in a steady state. An error of 10 kJ/mol changes one eightfold at 300 °C. The shared entropies' error can be tenfold too, and isn't in the spread."}, "known_errors": ["Against measurements on small molecules, ωB97M-V missed three of our five marks. Its reaction enthalpies are off by 7 kJ/mol on average (8%) in 27 cases with no transition metal, which passed, and by 20 (24%) in 14 with one, which missed. Its 16 rates of abstraction are off threefold on average, which passed. Its 12 other rates are off twentyfold, and their changes between like cases by 106%, which missed. The worst are its only two of transition metals: Ti(NMe2)4 with NH3 is ten million times too slow, for no known reason, and Fe(CO)4 with H2, which changes spin, 20,000 times too fast. Its 20 activation energies are off by 7 kJ/mol (42%), which missed. In that order CCSD(T), which lacks that Ti case, is off by 6%, 16%, elevenfold, eightfold and 21%. Four more cases have no calculated rate. Nearly all the rates are of silanes and germanes, and none is of Mo, W, Ru, Rh or Ir, nor of an exchange between centres, a silylation, an addition to an oxo or a transfer of O.", "In 47 random cases with a rate, most of them small, a separate search from other random starts gave one over ten times higher in 1 (2%), by 300,000 times, and over ten times lower in 2.", "DFT refines only the potential's lowest saddle for a stage, unless that fails. ", "No site's model was checked against a measurement on a surface. So a small difference between two sites may be chance."], "molecules": {"MoH2Cp2": {"spin": "singlet", "reacting_bonds": ["Mo–H 1.67 Å, order 0.84"], "charges_e": ["Mo +0.35"], "dipole_D": 1.38, "symmetry_number": 2}, "SiF(OSiH3)3": {"spin": "singlet", "reacting_bonds": ["Si–F 1.58 Å, order 1.22"], "charges_e": ["Si +0.63"], "dipole_D": 2.32, "symmetry_number": 3}, "MoHCp2F": {"spin": "singlet", "reacting_bonds": ["Mo–F 2.01 Å, order 0.69"], "charges_e": ["Mo +0.48"], "dipole_D": 3.68, "symmetry_number": 1}, "SiH(OSiH3)3": {"spin": "singlet", "reacting_bonds": ["Si–H 1.47 Å, order 0.97"], "charges_e": ["Si +0.56"], "dipole_D": 0.9, "symmetry_number": 3}}, "reaction_enthalpy_at_298_K_kJ_mol": {"ωB97M-V": 141.7, "PW6B95-D3(BJ)": 135.3, "PBE0-D3(BJ)": 141.4, "r²SCAN-D4": 132.1, "range": "9.6 kJ/mol, 7% of their mean size", "signs": "agree"}, "of_which_zero_point_kJ_mol": 1.3, "reaction_entropy_at_298_K_J_mol_K": 3.2, "ωB97M-V_reaction_free_energy_at_1_bar_kJ_mol": {"100 °C": 140.4, "200 °C": 139.9, "300 °C": 139.4, "400 °C": 138.9}, "paths": [{"whole_spin": "singlet", "tries": 200, "path": "The lowest found. A lower one may exist.", "stages": [{"imaginary_mode_cm-1": "272i", "enthalpy_over_the_free_reactants_at_298_K_kJ_mol": {"ωB97M-V": 173.2, "PW6B95-D3(BJ)": 163.1, "PBE0-D3(BJ)": 174.8, "r²SCAN-D4": 169.5, "range": "11.7 kJ/mol, 7% of their mean size", "signs": "agree"}, "of_which_zero_point_kJ_mol": 5.4, "entropy_at_298_K_J_mol_K": -210.9, "parting": ["Mo–H 2.33 Å, order 0.23", "Si–F 1.79 Å, order 0.65"], "forming": ["Mo–F 2.51 Å, order 0.20", "Si–H 1.51 Å, order 0.77"], "other_bonds_between_the_two": ["Mo–Si 3.38 Å, order 0.14"], "charge_on_the_first_reactants_atoms_e": 0.54, "structure_Å": "Mo 0.00 0.00 0.00; C -0.69 -2.08 0.73; H -1.55 -2.24 1.38; C 0.65 -1.79 1.15; H 1.00 -1.75 2.18; C 1.45 -1.67 -0.04; H 2.53 -1.54 -0.06; C 0.60 -1.85 -1.18; H 0.89 -1.81 -2.23; C -0.70 -2.10 -0.69; H -1.60 -2.18 -1.31; C 1.89 1.15 0.12; H 2.87 0.70 0.02; C 1.17 1.33 1.35; H 1.50 1.04 2.35; C -0.02 2.06 1.04; H -0.78 2.39 1.75; C -0.04 2.29 -0.35; H -0.86 2.75 -0.90; C 1.13 1.73 -0.95; H 1.38 1.77 -2.00; H -2.24 0.59 -0.27; H -1.10 0.09 1.22; F -1.24 0.22 -2.17; Si -2.91 0.56 -1.62; O -2.93 1.89 -2.63; Si -1.97 2.29 -3.90; H -1.79 1.17 -4.86; H -0.63 2.75 -3.44; H -2.62 3.42 -4.60; O -3.38 -0.92 -2.22; Si -4.92 -1.52 -2.18; H -5.36 -1.84 -0.80; H -5.90 -0.62 -2.83; H -4.88 -2.80 -2.94; O -4.42 0.93 -0.91; Si -5.39 2.22 -1.12; H -4.70 3.49 -0.75; H -5.89 2.35 -2.51; H -6.57 2.07 -0.22"}], "lowest_complexes_found": [{"what": "the reactants' complex", "enthalpy_over_the_free_reactants_at_298_K_kJ_mol": {"ωB97M-V": -36.9, "PW6B95-D3(BJ)": -40.0, "PBE0-D3(BJ)": -34.2, "r²SCAN-D4": -31.0, "range": "9.0 kJ/mol, 25% of their mean size", "signs": "agree"}, "entropy_at_298_K_J_mol_K": -175.9, "parting": ["Mo–H 1.67 Å, order 0.80", "Si–F 1.59 Å, order 1.15"], "forming": ["Mo–F 4.21 Å, order 0.00", "Si–H 3.02 Å, order 0.02"], "charge_on_the_first_reactants_atoms_e": 0.07}]}], "rates": {"°C": [100, 200, 300, 400], "log10_rate_constant_cm3_per_molecule_and_s": {"ωB97M-V": [-41.7, -36.4, -32.9, -30.4], "PW6B95-D3(BJ)": [-40.2, -35.2, -31.9, -29.6], "PBE0-D3(BJ)": [-41.9, -36.5, -33.0, -30.5], "r²SCAN-D4": [-41.1, -35.9, -32.5, -30.1], "range": [1.7, 1.3, 1.1, 0.9]}, "ωB97M-V_log10_chance_per_collision": [-32.0, -26.7, -23.3, -20.8], "ωB97M-V_limited_at_300_°C_by": "a saddle", "ωB97M-V_tunnelling_factor_at_the_highest_saddle": [1.0, 1.0, 1.0, 1.0]}, "run_times": ["search over shapes, conformers and spins, with the learned potential OrbMol-v2, 4 runs (17 to 23 atoms): 45 to 149 s each on 4 vCPUs (AMD EPYC, Intel Xeon).", "ωB97X-D3(BJ) relaxations and vibrations, and single points in four functionals, in PySCF, 3 runs (17 to 23 atoms): 1,118 to 4,688 s each on 8 vCPUs (AMD EPYC).", "ωB97X-D3(BJ) relaxations and vibrations, and single points in four functionals, in PySCF (17 atoms): 857 s on 16 vCPUs (AMD EPYC).", "search for a reaction's path, with the learned potential OrbMol-v2, 2 runs (40 atoms): 2,487 to 3,466 s each on 16 vCPUs (AMD EPYC).", "ωB97X-D3(BJ) saddle search and vibrations, and single points in four functionals, in PySCF (40 atoms): 11,487 s on 32 vCPUs (AMD EPYC).", "ωB97X-D3(BJ) relaxation of a complex, its vibrations, and single points in four functionals, in PySCF (40 atoms): 11,719 s on 32 vCPUs (AMD EPYC)."]}